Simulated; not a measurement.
{"material": "P3₁21 BeF₂(10-10) on P6₃/mmc InSe(0001)", "family": "junctions of semiconductors and insulators", "design": {"substrate": "InSe", "film": "BeF2", "fit": 1}, "method": "One abrupt interface between two stoichiometric slabs in vacuum, at 0 K, with the film strained to the substrate. Indices are on the axes of each space group's standard setting. Each crystal was relaxed beforehand in r²SCAN+rVV10 in VASP. The learned potential PET-MAD ranked its faces and endings, and with D3 chose the arrangement, and but for magnetic metals and some other magnets set the film's thinning and inner displacements and each slab's far face, which DFT holds as they are. r²SCAN+rVV10 in our DFT code (PAW, 480 eV, dipole correction) relaxed up to 6 Å on each side of the interface, and the same atoms of each slab alone, for up to three pairs of endings. The values are those of the pair with the highest work of separation less the cost of its two cuts, which is the potential's less what the bare slabs gain in DFT. Band edges are those of the unstrained bulk crystals in HSE06, plus any spin–orbit shift from r²SCAN in VASP, lined up by the atoms' potentials in each slab's middle, and followed to the interface along any field there.", "check_against_measurements": {"summary": "The valence offsets were compared with published measurements on 103 pairs, whatever face was measured, and the conduction offsets on 40, many of them derived from measured gaps. They were 0.91 and 0.93 eV off (root mean square). Half of the valence offsets were within 0.38 eV, but 19 missed by over 1 eV, and the worst by 3.9 eV. Sorted afterwards, those with a face that is said to be made neutral by a partly filled plane, or with a warning of a field, did no better than predicting no change, and those with a gap of over 6 eV were about 1.2 eV off. The work and the dipole are unchecked. About a fifth of the library was added after this comparison: most of its magnets, ordered alloys and semimetals, every crystal of over 24 atoms, and those with Pr, Nd or a noble gas.", "properties": {"valence offset": {"bar": "missed, with a mean error in a change of 0.92 eV, against a bar of 0.35 and 1.76 for predicting no change", "least_change_taken_as_resolved": "0.95 eV"}, "conduction offset": {"bar": "missed, with a mean error in a change of 0.70 eV, against a bar of 0.35 and 1.42 for predicting no change", "least_change_taken_as_resolved": "0.95 eV"}}}, "warnings": ["Nothing tests how far the two crystals would react in time, or whether this interface could be grown. Other faces, endings or oxygen contents can give very different values."], "substrate": {"formula": "InSe", "space_group": "P6_3/mmc", "lattice_lengths_A": [4.026, 4.026, 16.911], "face": "(0001)", "cells_in_the_ending": 1, "outer_planes_before_relaxing": "Se, In at 1.3 Å", "on_the_relaxed_bare_face": "each element's outermost atom lies at a depth of 0.0 Å for Se and 1.3 Å for In", "hse06_gap_eV": 1.12, "r2scan_rvv10_gap_without_spin_orbit_coupling_eV": 0.81, "spin_orbit_coupling_included": true, "bare_ionisation_energy_eV": 5.69, "bare_electron_affinity_eV": 4.57}, "film": {"formula": "BeF2", "space_group": "P3_121", "lattice_lengths_A": [4.613, 4.613, 5.093], "face": "(10-10)", "cells_in_the_ending": 1, "outer_planes_before_relaxing": "F, Be at 0.5 Å, F at 1.0 Å, F at 1.6 Å", "on_the_relaxed_bare_face": "each element's outermost atom lies at a depth of 0.0 Å for F and 0.7 Å for Be", "note": "The lattice lengths are the unstrained crystal's, and the bare levels the strained film's.", "hse06_gap_eV": 11.07, "r2scan_rvv10_gap_without_spin_orbit_coupling_eV": 9.47, "spin_orbit_coupling_included": false, "bare_ionisation_energy_eV": 12.51, "bare_electron_affinity_eV": 1.45}, "fit": "4 cells of BeF₂(10-10) on 7 of InSe(0001), with [2-423] along [5-4-10], in 98.2 Å² and 264 atoms; the film is strained by +4.6% and +0.0% in the plane and −1.0% along its normal", "values": {"valence_offset_eV": -6.21, "conduction_offset_eV": 3.73, "work_of_separation_J_per_m2": 0.2, "shortest_distance_across_A": 2.92, "interface_dipole_eV": 0.61, "alignment": "straddling (type I), with the lower conduction edge in InSe and the higher valence edge in InSe"}, "standard_errors": {"valence_offset_eV": 0.35, "conduction_offset_eV": 0.35, "interface_dipole_eV": 0.23, "shortest_distance_across_A": 0.07}, "definitions": {"valence_offset_eV": "The film's valence edge less the substrate's.", "conduction_offset_eV": "The film's conduction edge less the substrate's.", "work_of_separation_J_per_m2": "The energy to part the interface into two relaxed slabs, with the film still strained.", "shortest_distance_across_A": "The shortest distance between an atom of the substrate and one of the film.", "interface_dipole_eV": "How far joining raises the film's levels against the substrate's, from where a common vacuum level puts them.", "standard_errors": "Rough allowances for tied endings, a field in a slab, charge in r²SCAN's bands or a semimetal's gap on the k-mesh. They aren't statistical, and leave out the method's own error."}, "search": ["the learned potential PET-MAD, with D3's dispersion, relaxed 64 placings of 2 pairs of endings, and has a work of separation of 0.27 J/m² for this one", "InSe ends, before relaxing and in one cell of its face, in Se, In at 1.3 Å", "BeF₂ ends, before relaxing and in one cell of its face, in F, Be at 0.5 Å, F at 1.0 Å, F at 1.6 Å", "BeF₂ is chiral, and the search may have laid it in either hand"], "other_endings": ["in the same DFT with BeF₂ ending in F, BeF at 0.6 Å, BeF at 1.1 Å, F at 1.7 Å, which ranks 0.01 J/m² behind: valence offset −6.91 eV, conduction offset +3.04 eV, dipole +0.15 eV and work of separation 0.20 J/m², with a bare ionisation energy of 12.74 eV for BeF₂ and F–Se nearest across (its joined cell's furthest atom, of F, moved 0.45 Å)", "another pair of endings ties with the first, in this ranking or in the potential's alone, so its values could have come first"], "bonding": "shortest distance across 2.92 Å (Be–Se, the film's atom first); contacts within 1.17 times their covalent radii and 0.7 Å of both atoms' shortest: none", "structure": {"cell_A": [[-2.013, 10.459, 0.0], [-8.051, -6.973, 0.0], [0.0, 0.0, 57.6]], "symbols": "Se In In Se Se In In Se Se In In Se Se In In Se Se In In Se Se In In Se Se In In Se Se In In Se Se In In Se Se In In Se Se In In Se Se In In Se Se In In Se Se In In Se Se In In Se Se In In Se Se In In Se Se In In Se Se In In Se Se In In Se Se In In Se F F Be Be F F F Be F F F Be Be F F F Be F F F Be Be F F F Be F F F Be Be F F F Be F F F Be Be F F F Be F F F Be Be F F F Be F F F Be Be F F F Be F F F Be Be F F F Be F F F Be Be F F F Be F F F Be Be F F F Be F F F Be Be F F F Be F F F Be Be F F F Be F F F Be Be F F F Be F F F Be Be F F F Be F F F Be Be F F F Be F F F Be Be F F F Be F F F Be Be F F F Be F F F Be Be F F F Be F F F Be Be F F F Be F F F Be Be F F F Be F", "substrate_atoms": 84, "positions_from_the_learned_potential_A": [[-6.03, -1.16, 7.02], [-4.02, -2.32, 8.29], [-4.03, -2.32, 11.09], [-6.04, -1.16, 12.35], [-4.03, -2.32, 15.48], [-6.04, -1.16, 16.75], [-6.04, -1.16, 19.54], [-4.03, -2.32, 20.81], [-6.04, -1.16, 23.94], [-4.03, -2.32, 25.2], [-4.04, -2.34, 27.98], [-6.03, -1.17, 29.26], [-8.04, 2.33, 7.02], [-6.03, 1.17, 8.29], [-6.04, 1.16, 11.09], [-8.05, 2.32, 12.35], [-6.04, 1.16, 15.48], [-8.05, 2.32, 16.75], [-8.05, 2.32, 19.54], [-6.04, 1.16, 20.81], [-8.05, 2.32, 23.94], [-6.04, 1.16, 25.2], [-6.04, 1.13, 27.99], [-8.05, 2.29, 29.25], [-4.02, 2.33, 7.02], [-2.01, 1.17, 8.29], [-2.01, 1.16, 11.09], [-4.03, 2.32, 12.35], [-2.01, 1.16, 15.48], [-4.03, 2.32, 16.75], [-4.03, 2.32, 19.54], [-2.01, 1.16, 20.81], [-4.03, 2.32, 23.94], [-2.02, 1.16, 25.22], [-2.05, 1.11, 28.03], [-4.05, 2.31, 29.26], [-6.03, 5.82, 7.02], [-4.02, 4.66, 8.29], [-4.03, 4.65, 11.09], [-6.04, 5.81, 12.35], [-4.03, 4.65, 15.48], [-6.04, 5.81, 16.75], [-6.04, 5.81, 19.54], [-4.03, 4.65, 20.81], [-6.04, 5.81, 23.94], [-4.03, 4.65, 25.21], [-4.07, 4.61, 28.01], [-6.05, 5.83, 29.24], [-8.04, -4.64, 7.02], [-8.05, 4.66, 8.29], [-8.05, 4.65, 11.09], [-8.05, -4.65, 12.35], [-8.05, 4.65, 15.48], [-8.05, -4.65, 16.75], [-8.05, -4.65, 19.54], [-8.05, 4.65, 20.81], [-8.05, -4.65, 23.94], [-8.05, 4.65, 25.21], [-8.03, 4.6, 28.0], [-8.05, -4.72, 29.22], [-2.01, 5.82, 7.02], [-8.05, -2.32, 8.29], [-8.05, -2.32, 11.09], [-2.01, 5.81, 12.35], [-8.05, -2.32, 15.48], [-2.01, 5.81, 16.75], [-2.01, 5.81, 19.54], [-8.05, -2.32, 20.81], [-2.01, 5.81, 23.94], [-8.05, -2.32, 25.22], [-8.01, -2.38, 28.02], [-2.01, 5.73, 29.22], [-2.01, -1.16, 7.02], [-2.01, 8.14, 8.29], [-2.01, 8.13, 11.09], [-2.01, -1.16, 12.35], [-2.01, 8.13, 15.48], [-2.01, -1.16, 16.75], [-2.01, -1.16, 19.54], [-2.01, 8.13, 20.81], [-2.01, -1.16, 23.94], [-2.01, 8.13, 25.22], [-2.01, 8.08, 28.03], [-2.02, -1.22, 29.25], [-8.46, -3.9, 50.58], [-5.53, -2.75, 50.14], [-5.13, -4.03, 49.55], [-1.19, 2.26, 49.7], [-5.7, 6.23, 49.36], [-6.09, -4.96, 48.89], [-0.53, 2.13, 48.25], [-7.15, -4.71, 47.75], [-6.79, -3.28, 47.24], [-6.96, -5.78, 46.64], [-6.11, 5.95, 46.13], [-6.66, -2.49, 45.92], [-7.84, -6.55, 45.62], [-5.2, -2.4, 45.41], [-7.56, -3.25, 44.91], [-9.06, 3.9, 44.29], [-8.59, -2.96, 43.79], [-7.28, 5.45, 43.29], [-8.46, -4.02, 42.67], [-5.61, -2.77, 42.17], [-5.15, -4.23, 41.96], [-1.3, 2.16, 41.66], [-5.7, 6.31, 41.45], [-6.05, -4.99, 40.95], [-0.5, 2.16, 40.33], [-7.08, -4.71, 39.83], [-6.77, -3.26, 39.34], [-6.95, -5.76, 38.71], [-6.11, 5.95, 38.21], [-6.66, -2.49, 38.01], [-7.84, -6.55, 37.7], [-5.2, -2.4, 37.5], [-7.56, -3.25, 37.0], [-9.05, 3.9, 36.37], [-8.59, -2.95, 35.89], [-7.28, 5.47, 35.36], [-8.42, -3.97, 34.72], [-5.58, -2.69, 34.35], [-5.12, -4.15, 34.08], [-1.31, 2.17, 33.8], [-5.69, 6.37, 33.55], [-6.07, -4.77, 32.99], [-0.49, 2.09, 32.47], [-7.25, -4.13, 32.29], [-7.14, -2.87, 31.66], [-7.45, 3.07, 50.58], [-4.52, 4.23, 50.14], [-4.12, 2.94, 49.55], [-8.24, 2.26, 49.7], [-2.68, 2.75, 49.36], [-5.09, 2.02, 48.89], [-7.58, 2.13, 48.25], [-6.14, 2.26, 47.75], [-5.78, 3.69, 47.24], [-5.96, 1.2, 46.64], [-3.09, 2.46, 46.13], [-5.66, 4.48, 45.92], [-6.83, 0.42, 45.62], [-4.19, 4.57, 45.41], [-6.56, 3.72, 44.91], [-6.04, 0.42, 44.29], [-7.59, 4.01, 43.79], [-4.26, 1.97, 43.29], [-7.45, 2.95, 42.67], [-4.61, 4.21, 42.17], [-4.15, 2.74, 41.96], [-8.34, 2.16, 41.66], [-2.68, 2.83, 41.45], [-5.05, 1.98, 40.95], [-7.55, 2.16, 40.33], [-6.08, 2.27, 39.83], [-5.77, 3.71, 39.34], [-5.95, 1.21, 38.71], [-3.1, 2.46, 38.21], [-5.66, 4.49, 38.01], [-6.83, 0.42, 37.7], [-4.19, 4.57, 37.5], [-6.56, 3.72, 37.0], [-6.03, 0.41, 36.37], [-7.58, 4.04, 35.9], [-4.26, 2.01, 35.41], [-7.42, 3.03, 34.72], [-4.58, 4.28, 34.32], [-4.11, 2.82, 34.11], [-8.37, 2.17, 33.82], [-2.66, 2.88, 33.59], [-5.07, 2.14, 33.07], [-7.55, 2.05, 32.49], [-6.21, 2.73, 32.29], [-6.05, 3.88, 31.49], [-3.43, 6.56, 50.58], [-8.55, 0.74, 50.14], [-8.15, -0.54, 49.55], [-4.21, 5.75, 49.7], [-6.7, -0.74, 49.36], [-1.06, 5.5, 48.89], [-3.55, 5.61, 48.25], [-2.12, 5.75, 47.75], [-1.76, 7.18, 47.24], [-1.93, 4.68, 46.64], [-7.12, -1.02, 46.13], [-1.63, 7.97, 45.92], [-2.8, 3.9, 45.62], [-8.22, 1.08, 45.41], [-2.53, 7.21, 44.91], [-2.01, 3.9, 44.29], [-3.56, 7.5, 43.79], [-8.28, -1.52, 43.29], [-3.43, 6.44, 42.67], [-8.63, 0.72, 42.17], [-8.17, -0.74, 41.96], [-4.32, 5.65, 41.66], [-6.71, -0.66, 41.45], [-9.07, -1.51, 40.95], [-3.52, 5.64, 40.33], [-2.05, 5.75, 39.83], [-1.74, 7.19, 39.34], [-1.92, 4.7, 38.71], [-7.12, -1.02, 38.21], [-1.63, 7.97, 38.01], [-2.81, 3.9, 37.7], [-8.22, 1.08, 37.5], [-2.53, 7.21, 37.0], [-2.01, 3.9, 36.37], [-3.56, 7.51, 35.9], [-8.3, -1.53, 35.35], [-3.4, 6.51, 34.7], [-8.62, 0.78, 34.42], [-8.16, -0.66, 34.09], [-4.32, 5.69, 33.75], [-6.7, -0.59, 33.57], [-9.12, -1.22, 32.98], [-3.52, 5.68, 32.4], [-2.2, 6.41, 32.23], [-2.06, 7.7, 31.65], [-4.43, -0.41, 50.58], [-1.5, 0.74, 50.14], [-1.1, -0.54, 49.55], [-5.22, -1.22, 49.7], [-9.72, 2.75, 49.36], [-2.07, -1.47, 48.89], [-4.56, -1.36, 48.25], [-3.12, -1.22, 47.75], [-2.76, 0.2, 47.24], [-2.94, -2.29, 46.64], [-2.09, 9.44, 46.13], [-2.64, 1.0, 45.92], [-3.81, -3.07, 45.62], [-1.17, 1.08, 45.41], [-3.54, 0.23, 44.91], [-5.03, 7.39, 44.29], [-4.57, 0.52, 43.79], [-3.25, 8.94, 43.29], [-4.44, -0.53, 42.67], [-1.59, 0.72, 42.17], [-1.13, -0.74, 41.96], [-5.32, -1.32, 41.66], [-9.72, 2.83, 41.45], [-2.03, -1.51, 40.95], [-4.53, -1.33, 40.33], [-3.06, -1.22, 39.83], [-2.75, 0.22, 39.34], [-2.93, -2.28, 38.71], [-2.09, 9.44, 38.21], [-2.64, 1.0, 38.01], [-3.81, -3.07, 37.7], [-1.17, 1.08, 37.5], [-3.54, 0.23, 37.0], [-5.03, 7.37, 36.37], [-4.57, 0.56, 35.9], [-3.26, 8.95, 35.4], [-4.41, -0.44, 34.7], [-1.58, 0.77, 34.4], [-1.1, -0.67, 34.12], [-5.34, -1.28, 33.77], [-9.71, 2.89, 33.62], [-2.06, -1.3, 33.05], [-4.51, -1.35, 32.43], [-3.18, -0.63, 32.3], [-3.01, 0.62, 31.66]], "relaxed_positions_A": [[-6.03, -1.16, 7.02], [-4.02, -2.32, 8.29], [-4.03, -2.32, 11.09], [-6.04, -1.16, 12.35], [-4.03, -2.32, 15.48], [-6.04, -1.16, 16.75], [-6.04, -1.16, 19.54], [-4.03, -2.32, 20.81], [-6.04, -1.16, 23.94], [-4.03, -2.32, 25.19], [-4.04, -2.31, 27.97], [-6.03, -1.13, 29.26], [-8.04, 2.33, 7.02], [-6.03, 1.17, 8.29], [-6.04, 1.16, 11.09], [-8.05, 2.32, 12.35], [-6.04, 1.16, 15.48], [-8.05, 2.32, 16.75], [-8.05, 2.32, 19.54], [-6.04, 1.16, 20.81], [-8.05, 2.32, 23.94], [-6.04, 1.16, 25.19], [-6.04, 1.17, 27.97], [-8.04, 2.33, 29.25], [-4.02, 2.33, 7.02], [-2.01, 1.17, 8.29], [-2.01, 1.16, 11.09], [-4.03, 2.32, 12.35], [-2.01, 1.16, 15.48], [-4.03, 2.32, 16.75], [-4.03, 2.32, 19.54], [-2.01, 1.16, 20.81], [-4.03, 2.32, 23.94], [-2.02, 1.16, 25.22], [-2.05, 1.15, 28.02], [-4.05, 2.34, 29.28], [-6.03, 5.82, 7.02], [-4.02, 4.66, 8.29], [-4.03, 4.65, 11.09], [-6.04, 5.81, 12.35], [-4.03, 4.65, 15.48], [-6.04, 5.81, 16.75], [-6.04, 5.81, 19.54], [-4.03, 4.65, 20.81], [-6.04, 5.81, 23.94], [-4.03, 4.65, 25.21], [-4.06, 4.65, 28.0], [-6.05, 5.86, 29.26], [-8.04, -4.64, 7.02], [-8.05, 4.66, 8.29], [-8.05, 4.65, 11.09], [-8.05, -4.65, 12.35], [-8.05, 4.65, 15.48], [-8.05, -4.65, 16.75], [-8.05, -4.65, 19.54], [-8.05, 4.65, 20.81], [-8.05, -4.65, 23.94], [-8.05, 4.65, 25.2], [-8.01, 4.64, 27.97], [-8.03, -4.68, 29.23], [-2.01, 5.82, 7.02], [-8.05, -2.32, 8.29], [-8.05, -2.32, 11.09], [-2.01, 5.81, 12.35], [-8.05, -2.32, 15.48], [-2.01, 5.81, 16.75], [-2.01, 5.81, 19.54], [-8.05, -2.32, 20.81], [-2.01, 5.81, 23.94], [-8.05, -2.32, 25.21], [-8.01, -2.34, 28.01], [-2.0, 5.76, 29.26], [-2.01, -1.16, 7.02], [-2.01, 8.14, 8.29], [-2.01, 8.13, 11.09], [-2.01, -1.16, 12.35], [-2.01, 8.13, 15.48], [-2.01, -1.16, 16.75], [-2.01, -1.16, 19.54], [-2.01, 8.13, 20.81], [-2.01, -1.16, 23.94], [-2.02, 8.13, 25.22], [-2.01, 8.12, 28.03], [-2.03, -1.19, 29.28], [-8.45, -3.9, 50.52], [-5.52, -2.75, 50.08], [-5.12, -4.03, 49.48], [-1.18, 2.26, 49.64], [-5.69, 6.23, 49.29], [-6.08, -4.96, 48.83], [-0.52, 2.13, 48.19], [-7.14, -4.71, 47.69], [-6.78, -3.28, 47.18], [-6.95, -5.78, 46.58], [-6.1, 5.95, 46.07], [-6.65, -2.49, 45.86], [-7.83, -6.55, 45.56], [-5.19, -2.4, 45.35], [-7.55, -3.25, 44.85], [-9.05, 3.9, 44.22], [-8.58, -2.96, 43.73], [-7.27, 5.45, 43.23], [-8.45, -4.02, 42.6], [-5.6, -2.77, 42.1], [-5.14, -4.23, 41.9], [-1.29, 2.16, 41.6], [-5.69, 6.31, 41.39], [-6.04, -4.99, 40.89], [-0.49, 2.16, 40.27], [-7.07, -4.71, 39.77], [-6.76, -3.26, 39.28], [-6.94, -5.76, 38.65], [-6.1, 5.95, 38.15], [-6.65, -2.49, 37.95], [-7.83, -6.55, 37.64], [-5.19, -2.4, 37.44], [-7.55, -3.25, 36.93], [-9.04, 3.9, 36.32], [-8.58, -2.97, 35.81], [-7.28, 5.46, 35.3], [-8.42, -4.01, 34.68], [-5.58, -2.7, 34.3], [-5.13, -4.16, 34.0], [-1.33, 2.15, 33.73], [-5.69, 6.37, 33.51], [-6.09, -4.8, 32.95], [-0.5, 2.07, 32.42], [-7.25, -4.15, 32.22], [-7.13, -2.81, 31.78], [-7.44, 3.07, 50.52], [-4.51, 4.23, 50.08], [-4.11, 2.94, 49.48], [-8.23, 2.26, 49.64], [-2.67, 2.75, 49.29], [-5.08, 2.02, 48.83], [-7.57, 2.13, 48.19], [-6.13, 2.26, 47.69], [-5.77, 3.69, 47.18], [-5.95, 1.2, 46.58], [-3.08, 2.46, 46.07], [-5.65, 4.48, 45.86], [-6.82, 0.42, 45.56], [-4.18, 4.57, 45.35], [-6.55, 3.72, 44.85], [-6.03, 0.42, 44.22], [-7.58, 4.01, 43.73], [-4.25, 1.97, 43.23], [-7.44, 2.95, 42.6], [-4.6, 4.21, 42.1], [-4.14, 2.74, 41.9], [-8.33, 2.16, 41.6], [-2.67, 2.83, 41.39], [-5.04, 1.98, 40.89], [-7.54, 2.16, 40.27], [-6.07, 2.27, 39.77], [-5.76, 3.71, 39.28], [-5.94, 1.21, 38.65], [-3.09, 2.46, 38.15], [-5.65, 4.49, 37.95], [-6.82, 0.42, 37.64], [-4.18, 4.57, 37.44], [-6.55, 3.72, 36.93], [-6.02, 0.4, 36.32], [-7.57, 4.03, 35.81], [-4.26, 2.0, 35.36], [-7.42, 2.99, 34.67], [-4.58, 4.27, 34.27], [-4.12, 2.81, 34.05], [-8.38, 2.15, 33.75], [-2.66, 2.89, 33.57], [-5.08, 2.12, 33.04], [-7.54, 2.03, 32.45], [-6.22, 2.75, 32.27], [-6.07, 4.01, 31.66], [-3.42, 6.56, 50.52], [-8.54, 0.74, 50.08], [-8.14, -0.54, 49.48], [-4.2, 5.75, 49.64], [-6.69, -0.74, 49.29], [-1.05, 5.5, 48.83], [-3.54, 5.61, 48.19], [-2.11, 5.75, 47.69], [-1.75, 7.18, 47.18], [-1.92, 4.68, 46.58], [-7.11, -1.02, 46.07], [-1.62, 7.97, 45.86], [-2.79, 3.9, 45.56], [-8.21, 1.08, 45.35], [-2.52, 7.21, 44.85], [-2.0, 3.9, 44.22], [-3.55, 7.5, 43.73], [-8.27, -1.52, 43.23], [-3.42, 6.44, 42.6], [-8.62, 0.72, 42.1], [-8.16, -0.74, 41.9], [-4.31, 5.65, 41.6], [-6.7, -0.66, 41.39], [-9.06, -1.51, 40.89], [-3.51, 5.64, 40.27], [-2.04, 5.75, 39.77], [-1.73, 7.19, 39.28], [-1.91, 4.7, 38.65], [-7.11, -1.02, 38.15], [-1.62, 7.97, 37.95], [-2.8, 3.9, 37.64], [-8.21, 1.08, 37.44], [-2.52, 7.21, 36.93], [-1.99, 3.88, 36.32], [-3.55, 7.5, 35.82], [-8.3, -1.54, 35.28], [-3.4, 6.49, 34.65], [-8.63, 0.76, 34.37], [-8.17, -0.68, 34.0], [-4.32, 5.68, 33.67], [-6.7, -0.59, 33.54], [-9.12, -1.25, 32.92], [-3.52, 5.66, 32.34], [-2.19, 6.38, 32.11], [-2.06, 7.75, 31.76], [-4.42, -0.41, 50.52], [-1.49, 0.74, 50.08], [-1.09, -0.54, 49.48], [-5.21, -1.22, 49.64], [-9.71, 2.75, 49.29], [-2.06, -1.47, 48.83], [-4.55, -1.36, 48.19], [-3.11, -1.22, 47.69], [-2.75, 0.2, 47.18], [-2.93, -2.29, 46.58], [-2.08, 9.44, 46.07], [-2.63, 1.0, 45.86], [-3.8, -3.07, 45.56], [-1.16, 1.08, 45.35], [-3.53, 0.23, 44.85], [-5.02, 7.39, 44.22], [-4.56, 0.52, 43.73], [-3.24, 8.94, 43.23], [-4.43, -0.53, 42.6], [-1.58, 0.72, 42.1], [-1.12, -0.74, 41.9], [-5.31, -1.32, 41.6], [-9.71, 2.83, 41.39], [-2.02, -1.51, 40.89], [-4.52, -1.33, 40.27], [-3.05, -1.22, 39.77], [-2.74, 0.22, 39.28], [-2.92, -2.28, 38.65], [-2.08, 9.44, 38.15], [-2.63, 1.0, 37.95], [-3.8, -3.07, 37.64], [-1.16, 1.08, 37.44], [-3.53, 0.23, 36.93], [-5.02, 7.37, 36.32], [-4.55, 0.55, 35.82], [-3.25, 8.95, 35.35], [-4.41, -0.46, 34.65], [-1.59, 0.76, 34.36], [-1.11, -0.68, 34.06], [-5.35, -1.3, 33.69], [-9.71, 2.9, 33.58], [-2.07, -1.33, 33.02], [-4.51, -1.36, 32.37], [-3.17, -0.64, 32.24], [-3.02, 0.69, 31.79]], "largest_force_eV_per_A": 0.056}, "run_times": ["structure search with the learned potential PET-MAD and D3 (264 atoms): 1,072 s on 16 vCPUs (AMD EPYC).", "r²SCAN+rVV10 potentials and edges of a bulk crystal in our DFT code, 2 runs (8 to 9 atoms): 5 to 8 s each on 16 vCPUs (AMD EPYC, Intel Xeon).", "HSE06 band edges of a bulk crystal in our DFT code, 2 runs (8 to 9 atoms): 9 to 14 s each on 16 vCPUs (AMD EPYC, Intel Xeon).", "r²SCAN+rVV10 relaxation of a slab in our DFT code, 5 runs (84 to 264 atoms): 51 to 1,905 s each on 16 vCPUs (AMD EPYC, Intel Xeon).", "r²SCAN+rVV10 single point of a slab in our DFT code, 5 runs (84 to 264 atoms): 42 to 195 s each on 16 vCPUs (AMD EPYC, Intel Xeon)."]}